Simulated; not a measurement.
{"formula": "MgGe2O5", "space_group": "P-1", "property": "lattice thermal conductivity", "of": {"temperature_K": 300}, "method": {"name": "the phonons' Boltzmann equation with three-phonon, four-phonon and isotope scattering, and wave-like tunnelling between branches, on forces from r²SCAN", "program": "The DFT code, phono3py 4.13 and FourPhonon 1.3, with our own scripts for the force constants", "known_error": "In our test of r²SCAN near 300 K on 44 crystals that are bonded in three dimensions, it lay typically 13% above single crystals' measured values and 50% above polycrystals', and one in ten was off by a factor of 2."}, "notes": ["The crystal is taken as perfectly ordered, and any mixing of its elements on one kind of site, as in a solid solution, would usually lower the conductivity, and greatly if their masses differ widely.", "The conductivity is a mean over directions, for the perfect lattice as it is at 0 K, whether or not that survives to this temperature.", "The force constants were fitted to the forces in 142 randomly displaced supercells, with Born charges found by perturbation theory with r²SCAN.", "The strongest bonds set the cubic forces' share, which says little of a loosely held atom.", "The carriers' medians are weighted by the heat that each mode carries, and that of the free path needn't be the product of the other two. These medians follow whichever modes still carry the heat, so more scattering can raise them.", "Branches are counted from the lowest at each wavevector.", "The phonons' mesh has 441 wavevectors, and a listed mode's share of the heat is that of all its equivalent wavevectors together. The modes nearest Γ also stand for the longer waves that the mesh misses, so their shares, and those of the lowest frequencies, depend on the mesh.", "Tunnelling between branches is in the conductivity, and is left out of the shares of the heat and of the medians.", "The grains' walls are taken to scatter every phonon. The values by axis within one grain have the bulk crystal's tunnelling.", "An element's sites are numbered in the order in which the structure lists them.", "Wavevectors q are in the reciprocal axes of the conventional cell.", "The remaining notes are on the crystal's structure and ground state.", "The gap in r²SCAN is typically 20 to 30% too narrow, by our tests."], "caution": "The crystal's structure or ground state is in some doubt; see the notes after the results.", "structure": {"cell": {"a": 5.081, "b": 5.491, "c": 6.727, "alpha": 105.87, "beta": 97.64, "gamma": 111.55}, "sites": [["Mg", "2i", 0.3628, 0.7321, 0.2604], ["Ge", "1a", 0, 0, 0], ["Ge", "1b", 0, 0, 0.5], ["Ge", "2i", 0.3083, 0.678, 0.7593], ["O", "2i", 0.0087, 0.356, 0.1507], ["O", "2i", 0.1215, 0.9542, 0.2504], ["O", "2i", 0.2847, 0.8559, 0.5776], ["O", "2i", 0.3122, 0.359, 0.6218], ["O", "2i", 0.408, 0.1965, 0.0045]], "relaxed_in": "r²SCAN", "starting_structure": "a guess, made by putting other elements into another crystal's structure, and relaxing or resizing it with learned potentials"}, "values": {"conductivity_W_per_m_K": 8.5, "conductivity_by_axis_W_per_m_K": {"a": 8.7, "b": 8.9, "c": 7.8}, "principal_conductivities_W_per_m_K": [6.3, 8.9, 10], "isotopically_pure_conductivity_W_per_m_K": 8.6, "conductivity_in_100_nm_grains_W_per_m_K": 5.8, "conductivity_by_axis_within_one_100_nm_grain_W_per_m_K": {"a": 5.9, "b": 5.8, "c": 5.7}, "frequency_below_which_heat_is_carried_in_100_nm_grains_cm-1": {"50%": 106, "90%": 301}, "percent_of_heat_by_the_lowest_three_branches_in_100_nm_grains": 68, "lattice_thermal_diffusivity_mm2_per_s": 2.9, "isochoric_heat_capacity_MJ_per_m3_K": 2.88, "heat_carriers": {"median_free_path_nm": 36, "median_speed_km_per_s": 3.9, "median_lifetime_ps": 9.1, "percent_of_heat_capacity_that_carries_half_the_heat": 0.78}, "frequency_below_which_heat_is_carried_cm-1": {"50%": 88, "90%": 251}, "percent_of_heat_by_frequency_cm-1": {"0 to 50": 16, "50 to 100": 45, "100 to 150": 20, "150 to 200": 6, "200 to 250": 4, "250 to 300": 3, "300 to 350": 2, "over 350": 5}, "percent_of_heat_by_branch": {"1": 24, "2": 28, "3": 27, "4": 2, "5": 2, "6": 1, "7 to 48": 16}, "modes_that_carry_the_most_heat": [{"branch": 3, "at": "q = (1/9, −1/7, 0)", "equivalent_wavevectors": 2, "frequency_cm-1": 81, "speed_km_per_s": 7.8, "lifetime_ps": 20, "percent_of_heat": 3.4}, {"branch": 3, "at": "q = (1/9, 0, 0)", "equivalent_wavevectors": 2, "frequency_cm-1": 62, "speed_km_per_s": 7.6, "lifetime_ps": 20, "percent_of_heat": 2.9}, {"branch": 3, "at": "q = (0, 1/7, −1/7)", "equivalent_wavevectors": 2, "frequency_cm-1": 74, "speed_km_per_s": 7.2, "lifetime_ps": 17, "percent_of_heat": 2.5}, {"branch": 3, "at": "q = (0, 1/7, 0)", "equivalent_wavevectors": 2, "frequency_cm-1": 74, "speed_km_per_s": 7.1, "lifetime_ps": 17, "percent_of_heat": 2.4}, {"branch": 2, "at": "q = (1/9, 0, 0)", "equivalent_wavevectors": 2, "frequency_cm-1": 36, "speed_km_per_s": 4.4, "lifetime_ps": 43, "percent_of_heat": 2.1}, {"branch": 3, "at": "q = (1/9, −1/7, 1/7)", "equivalent_wavevectors": 2, "frequency_cm-1": 93, "speed_km_per_s": 7.5, "lifetime_ps": 15, "percent_of_heat": 2.0}, {"branch": 3, "at": "q = (0, 0, 1/7)", "equivalent_wavevectors": 2, "frequency_cm-1": 61, "speed_km_per_s": 7.9, "lifetime_ps": 14, "percent_of_heat": 2.0}, {"branch": 2, "at": "q = (0, 1/7, 0)", "equivalent_wavevectors": 2, "frequency_cm-1": 44, "speed_km_per_s": 4.3, "lifetime_ps": 36, "percent_of_heat": 1.9}], "heat_capacity_weighted_anharmonic_linewidth_percent_of_frequency": 1.6, "cubic_forces_at_classical_thermal_displacements_percent_of_harmonic": 13, "four_phonon_percent_of_heat_carrying_phonons_scattering": 6, "tunnelling_percent_of_conductivity": 6}, "ground_state": {"method": "r²SCAN", "program": "dft", "energy_above_hull_meV_per_atom": 33, "magnetic_order": "none"}, "notes_on_the_results": {"notes": ["The direction of the lowest principal value lies 43° from c.", "The conductivity would be 6% higher without four-phonon scattering, and unchanged in the relaxation-time approximation.", "Our own correction for the longest sound waves, which phono3py's mesh samples poorly, gives 16% of the conductivity.", "Tunnelling isn't calculated again for the mean values without four-phonon scattering, with one isotope of each element and in grains, but is held at 0.50 W/(m K).", "By the fitted force constants, the lowest optical mode at Γ is 146 cm⁻¹, with 49% of its kinetic energy on Ge (49% on Ge3), 27% on O and 24% on Mg; and the lowest mode of the waves that double the cell, at q = (0, 1/2, 0), is 91 cm⁻¹, moving the atoms mostly along c, with 64% of its kinetic energy on Ge (31% on Ge3 and 16% on Ge2), 23% on O and 14% on Mg.", "A separate calculation of its harmonic spectrum, by frozen waves, found no imaginary mode at its own wavevectors.", "The remaining notes are on the crystal's structure and ground state.", "Learned potentials relaxed some other structures of this formula and put them higher, and DFT didn't calculate them, so one may still be lower."]}, "run_times": {"this_property": ["Drawing of randomly displaced supercells: 3 s on 4 vCPUs (Intel Xeon).", "r²SCAN single point, 100 runs: from 6 s (80 atoms, 4 k-points) to 21 s (80 atoms, 12 k-points) on 16 vCPUs (AMD EPYC), summing to 19 min.", "r²SCAN single point, 46 runs: from 13 s (48 atoms, 6 k-points) to 21 s (64 atoms, 6 k-points) on 4 vCPUs (AMD EPYC), summing to 14 min.", "r²SCAN DFPT permittivity and Born charges with their ground state (16 atoms, 60 k-points, further k-points of its own for the field's response): 16 s on 16 vCPUs (AMD EPYC).", "phono3py and FourPhonon, phonon Boltzmann transport with three-phonon scattering and randomly sampled four-phonon processes, after a fit of force constants to given forces (16 atoms, 441 three-phonon q-points): 11 min on 16 vCPUs (AMD EPYC).", "Together these used 9.1 vCPU-hours."]}}